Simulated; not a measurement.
{"formula": "Ba4CuInS6", "space_group": "P2_1/c", "property": "band gap", "method": {"name": "HSE06, without phonons or spin–orbit coupling, but for the values that name the coupling", "program": "dft", "known_error": "In our tests on 80 compounds of Cu or Ag, HSE06 missed the measured gap by 0.35 eV on average, and was usually too narrow."}, "structure": {"cell": {"a": 8.782, "b": 8.787, "c": 17.661, "beta": 105.22}, "sites": [["Ba", "4e", 0.0921, 0.2486, 0.4562], ["Ba", "4e", 0.2146, 0.0835, 0.711], ["Ba", "4e", 0.2597, 0.5663, 0.7834], ["Ba", "4e", 0.3914, 0.74, 0.0402], ["Cu", "4e", 0.1102, 0.6593, 0.3596], ["In", "4e", 0.4481, 0.1228, 0.1324], ["S", "4e", 0.005, 0.1864, 0.2725], ["S", "4e", 0.0921, 0.6246, 0.9287], ["S", "4e", 0.1889, -0.0012, 0.0986], ["S", "4e", 0.3227, 0.4975, 0.3999], ["S", "4e", 0.4099, 0.1236, 0.5708], ["S", "4e", 0.4812, 0.6872, 0.2263]], "relaxed_in": "r²SCAN+rVV10", "starting_structure": "a guess, made by putting other elements into another crystal's structure, and relaxing or resizing it with learned potentials"}, "values": {"band_gap_eV": 2.49, "gap_type": "direct", "valence_top_at": "Γ", "conduction_bottom_at": "Γ", "least_direct_gap_eV": 2.49, "band_gap_with_spin_orbit_eV": 2.48}, "ground_state": {"method": "r²SCAN+rVV10", "program": "dft", "energy_above_hull_meV_per_atom": 0, "band_gap_eV": 1.66, "magnetic_order": "none"}, "notes_on_the_results": {"notes": ["The gap with spin–orbit coupling is HSE06's, less the 0.01 eV that the coupling takes from the gap in r²SCAN on this structure."]}, "run_times": {"this_property": ["HSE06 single point with band energies (48 atoms, 4 k-points, bands at 6 k-points): 36 s on 32 vCPUs (AMD EPYC).", "r²SCAN single point, 2 runs (48 atoms): 12 s (12 k-points) and 21 s (36 k-points) on 16 vCPUs (AMD EPYC).", "r²SCAN single point with band energies, 2 runs (48 atoms, 12 k-points): 20 s (bands at 6 k-points) and 45 s (bands at 36 k-points) on 16 vCPUs (AMD EPYC).", "r²SCAN+SOC single point with band energies (48 atoms, 12 k-points, with a search for the band edges over many further k-points): 2.1 min on 16 vCPUs (AMD EPYC).", "Together these used 79 vCPU-minutes.", "Of these, the runs added for a study of the band edges with spin–orbit coupling (methods run: r²SCAN, r²SCAN+SOC) used 59 vCPU-minutes.", "A calculation may also rest on runs that weren't added for it."]}}